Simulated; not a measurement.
{"formula": "Re3Te4Cl", "space_group": "P-1", "property": "Bader charges", "method": {"name": "r²SCAN+rVV10, with Bader's analysis of the density", "program": "our DFT code", "known_error": "In our tests on over 100 crystals, our DFT code's and VASP's mean charges of an element differed by 0.01 e in the median, and by about 0.3 e at most, in perchlorates, where our DFT code's match a calculation with all the electrons."}, "notes": ["Sites are numbered by element in the order of the structure's list, and are given only where an element's atoms differ by 0.05 e or more.", "A Bader charge is not an oxidation state: in a salt it's usually smaller, and in an alloy it also counts how the atoms share the space.", "Our own script averages the atoms' charges, and gives any maximum of the density on a bond between two like atoms of a non-metal or metalloid to those atoms.", "The values leave out spin–orbit coupling.", "The remaining notes are on the crystal's structure and ground state.", "Without spin–orbit coupling, a narrow gap in r²SCAN+rVV10 of a compound of Sb, Te, Hg or Tl can be too wide as well as too narrow.", "With spin–orbit coupling a gap in r²SCAN+rVV10 is usually too narrow, so it needn't be nearer the real one than the gap without."], "structure": {"cell": {"a": 7.019, "b": 7.046, "c": 9.167, "alpha": 75.73, "beta": 67.73, "gamma": 85.73}, "sites": [["Re", "2i", 0.1088, 0.2579, 0.4642], ["Re", "2i", 0.166, 0.6303, 0.2841], ["Re", "2i", 0.2081, 0.5354, 0.5721], ["Te", "2i", 0.073, 0.3436, 0.1716], ["Te", "2i", 0.1583, 0.1625, 0.7517], ["Te", "2i", 0.2887, 0.9072, 0.3917], ["Te", "2i", 0.4954, 0.4144, 0.3038], ["Cl", "2i", 0.3708, 0.7956, 0.0132]], "relaxed_in": "r²SCAN+rVV10", "starting_structure": "a guess, made by putting other elements into another crystal's structure, and relaxing or resizing it with learned potentials"}, "values": {"mean_charges_e": {"Re": 0.4, "Te": -0.15, "Cl": -0.6}, "charges_of_unlike_sites_e": {"Re1": 0.31, "Re2": 0.57, "Re3": 0.31, "Te1": -0.13, "Te2": -0.12, "Te3": -0.18, "Te4": -0.15}, "mean_basin_volumes_Å3": {"Re": 15.6, "Te": 32.0, "Cl": 28.3}}, "ground_state": {"method": "r²SCAN+rVV10", "program": "our DFT code", "energy_above_hull_meV_per_atom": 0, "magnetic_order": "none"}, "run_times": {"this_property": ["Our DFT code, r²SCAN+rVV10 single point with Bader charges (16 atoms, 112 k-points): 29 s on 16 vCPUs (Intel Xeon)."]}}